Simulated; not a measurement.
{"formula": "Fr2ZrBr6", "space_group": "Fm-3m", "property": "orbital make-up of the electronic states", "method": {"name": "r²SCAN+rVV10, with Löwdin's projections of the states", "program": "our DFT code", "known_error": "In our tests on 61 crystals, our DFT code and VASP agreed within 0.05 eV on a centre and 1 point on a share nine times in ten, but another choice of orbitals often changes a share by 10 to 60% of itself, and typically moves a centre by 0.1 eV, or by 0.3 for an early metal's d and 0.7 for a metal's p."}, "notes": ["Our DFT code projects the states on free atoms' orbitals, made orthogonal by Löwdin's method, and our own script averages over energy, so counts and shares are approximate.", "A shell's centre is the mean energy of the middle 80% of its filled states, over all its element's atoms, and its marks are the means around their 10% and 90% points. Its count includes its share of the bonds, so a formally empty shell has one too.", "Energies are from the valence-band top, and states are counted down to −17 eV. A shell may have gaps between its marks, so its centre is a mean and needn't be a level. Weight in a distant band can pull a mark far out, and the centre too.", "The shares of the highest filled and the lowest empty state are means over any states that are degenerate with them. Those within 0.3 eV can differ, since a flatter band nearby can outweigh that state.", "The rest of the states lies in shells that aren't named, such as most elements' outer s, or in no orbital, as between the atoms. Most metals' empty p shells aren't projected on, so their neighbours' counts and shares take in part of that weight.", "These states are calculated without spin–orbit coupling, which would split Br 4p.", "The remaining notes are on the crystal's structure and ground state.", "Nearly all the compounds of Fr from which the hull is built are copies of like elements' compounds, so a missing competing phase is likelier than usual.", "The gap of a halide in r²SCAN+rVV10 is typically 25 to 35% too narrow, by our tests."], "values": {"filled_shells": {"Zr 4d": {"electrons_per_atom": 2.5, "centre_eV": null, "lower_mark_eV": null, "upper_mark_eV": -1.7}, "Br 4p": {"electrons_per_atom": 5.5, "centre_eV": -1.24, "lower_mark_eV": -2.5, "upper_mark_eV": -0.3}}, "shares_within_0.3_eV_of_the_valence_band_top_percent": {"Br 4p": 99, "the rest": 1}, "shares_within_0.3_eV_of_the_conduction_band_bottom_percent": {"Zr 4d": 79, "Br 4p": 16, "the rest": 5}, "shares_of_the_highest_filled_state_percent": {"Br 4p": 100}, "shares_of_the_lowest_empty_state_percent": {"Zr 4d": 81, "Br 4p": 11, "the rest": 8}}, "structure": {"cell": {"a": 10.899}, "sites": [["Fr", "8c", 0.25, 0.25, 0.25], ["Zr", "4a", 0, 0, 0], ["Br", "24e", 0.2418, 0, 0]], "relaxed_in": "r²SCAN+rVV10", "starting_structure": "a guess, made by putting other elements into another crystal's structure, with its cell estimated from like compounds, by learned potentials and a fit to DFT's volumes"}, "ground_state": {"method": "r²SCAN+rVV10", "program": "our DFT code", "energy_above_hull_meV_per_atom": 0, "magnetic_order": "none"}, "notes_on_the_results": {"notes": ["Part of Zr 4d lies far down, among the s bands, which pull its lower mark down to −9.8 eV, and can pull its centre too, which comes out at −2.50 eV, so neither is given as a value."]}, "run_times": {"this_property": ["Our DFT code, r²SCAN+rVV10 single point with density of states (9 atoms, 4×4×4 k-mesh, 9×9×9 k-mesh for the density of states): 15 s on 16 vCPUs (Intel Xeon)."]}}